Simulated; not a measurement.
{"film": "amorphous In–Ga–Zn oxide (In:Ga:Zn = 1:3:6)", "defect": "two H in an oxygen vacancy", "series": "Pairs of H in oxygen vacancies in amorphous In–Ga–Zn oxide (In:Ga:Zn = 1:3:6), from site to site", "method": "Plane-wave PAW DFT in our DFT code, at the one k-point (¼, ¼, ¼) and at the film's own fixed lattice. r²SCAN found the structures, with the middle of a smooth cutoff at 330 eV in the searches and then at 540 eV. HSE06, DD-PBE0 and HISS are single points at those structures, at 510 eV. DD-PBE0 has 1/ε∞ = 0.288 of exact exchange, by the film's calculated ε∞, and HISS is a double range-separated hybrid. An even number of electrons was relaxed without spin, and then tested for a lower magnetic state in r²SCAN, but in the hybrids only at saddles with a narrow gap. \"HSE06, relaxed\" is no single point, but has each structure converged again in HSE06. At each charge DFT relaxed starting structures about the site, and for a full shell that stayed there a learned potential proposed more. The lowest form at the site was taken, which needn't be the lowest in the cell. Where hops were searched, it then settled, step by step, into any lower minimum that it reaches with its electrons kept, either over less than 0.2 eV or, if that minimum is no hop away, by a way no higher than its lowest hop. Values are for the settled form unless they say otherwise. At charge 0 only forms with both H on metals were searched, and others may lie lower. At +2, which was searched less widely, the pair is H₂, or one H on metal with a hydroxyl near it. A hop moves an O or H by over 1.5 Å to another site, or changes what an H is bonded to. It keeps any trapped electrons at every minimum and saddle on its way, and in r²SCAN has a barrier back of at least 0.15 eV. Its barrier is r²SCAN's highest saddle over the start, with no zero-point energy or correction for images. Where it has several, those within 0.1 eV of that one were tested too, and some lower ones, as where its prefactor is large. Its rate adds the waiting time over any of them that lengthens the wait by a quarter or more in some method. An untested one may still be the slowest. A rate is along that one way, and counts no time in any minimum but the start. A hop's end may fall further. A single hop may be undone, so these aren't the activation energies of diffusion. Climbing-image nudged elastic bands (NEBs) ran towards the likeliest neighbouring minima. A saddle was sought at each hump, and any that converged was relaxed down both sides, until saddles, or NEBs with no hump, joined the two ends, or a few rounds had run. The lowest hops found are given, with each sort of end in turn. Rates are from harmonic transition-state theory with quantum modes and no thermal expansion, times Skodje and Truhlar's tunnelling factor for a parabolic barrier. A prefactor is one saddle's rate divided by exp(−barrier/kT), so it includes the zero-point energy, which the barrier leaves out. Every method's rate has r²SCAN's prefactor, in which any other mode within 15 cm⁻¹ of zero counts as 15. The modes are the whole cell's, at the lower cutoff. Structures and charges are r²SCAN's. In, Ga and Zn count as bonded to O within 2.65, 2.35 and 2.5 Å, and to H within 2.45, 2.2 and 2.25. A bond to O is broken or made if it passes that by 0.15 Å on both sides. Coordinates are in Å from the O, the vacant site, the H or the middle of two H.", "film's_making": "The film is modelled by 8 cubic, periodic and stoichiometric cells of 154 atoms, with no surface and no hydrogen of their own. A learned potential cooled each from a melt, at 10 K/ps from 1,900 to 700 K, at no pressure. r²SCAN relaxed the cells to zero pressure, though a cube keeps a shear stress of about 1 GPa, and aged them: it put a vacancy (neutral, and +2) or a proton at each O, or a hydride beside each metal atom, relaxed, undid that and relaxed again, and kept any form that was over 0.04 eV lower with no O–O or metal–metal bond. A wider search can still find lower ones. A sputtered or ALD film isn't made so, and its structure may differ.", "known_errors": "At 34 sites r²SCAN's search was repeated with twice the effort and another seed. Of their 50 lowest barriers, 37 stayed within 0.05 eV. The rest moved by a median of 24%, and three several-fold, mostly as the defect began in another form. At the full cutoff and with opposite finite differences, 12 hops' r²SCAN prefactors moved by 0.08 of a decade (root mean square; 20%), but the harmonic approximation itself wasn't tested. Converged again in cells eight times as large, in r²SCAN at the lower cutoff, 61 barriers moved by 0.10 eV (root mean square; 12% of their mean), and most where the defect rearranges the film widely. Nine more had saddles whose filled level lay over r²SCAN's conduction edge or within 0.3 eV of it, and at least four of those ionised. Even with their electrons kept at the defect, the nine fell by 25% on average (17% in HSE06 at those structures), and two by over 75%. At the same structures, 31 r²SCAN barriers differed in VASP by 0.05 eV (root mean square; 6%). Against the RPA at the same structures, 36 barriers of defects with H were on average 12% lower in r²SCAN, and 7 to 8% in HSE06 and DD-PBE0, while HISS's scattered by 12%. For 24 of bare vacancies, the root mean square difference was 5% in HSE06 and DD-PBE0, 10% in r²SCAN and 14% in HISS.", "lab_check": "We found no measured barrier or rate that is known to be this defect's, so these values are unchecked. Models of films' anneals and transistors' drift that were built on like calculations have missed their tests against measurements.", "cell": {"atoms": "In7 Ga21 Zn42 O84", "side_Å": 12.36, "film's_density_g/cm³": 5.44}, "site": "cell 5, site 106 (GaZn3), an O that was chosen at random, apart from its cell's others", "charges": [{"charge": "0", "start": {"vacant_O_site_in_the_perfect_film": {"its_metals_(and_how_many_O_each_has)": "Ga at 1.83 Å (4 O), Zn at 1.94 Å (4 O), Zn at 1.94 Å (4 O), Zn at 2.40 Å (5 O)", "Bader_charge_e": -1.3, "electron's_potential_energy_over_the_mean_at_O_eV": -0.02}, "hydrogen_is": "two H on metals", "hydrogen": [{"nearest_O_Å": 2.399, "its_metals": "Zn at 1.75 Å (3 O), In at 1.91 Å (5 O)", "other_H_Å": 2.4, "Bader_charge_e": -0.44}, {"nearest_O_Å": 2.76, "its_metals": "Ga at 1.61 Å (3 O), Zn at 1.76 Å (3 O)", "other_H_Å": 2.4, "Bader_charge_e": -0.46}]}, "search": "31 relaxations at neighbouring places, 21 NEBs and 27 saddles", "ionising": "It can give electrons to the conduction band, as it becomes one H on metal and a hydroxyl. In r²SCAN the lowest such way found has its top 1.05 eV over the start. That is only an upper bound, and has no rate, since the band lies well over its true edge at this k-point.", "hops": [{"hop": "H moves among the metals", "saddles_on_the_way": 1, "H_moves_Å": [2.76, 0.72], "film's_change": {"furthest_move": "O by 0.55 Å", "move_over_0.5_Å": "1 O and 1 Zn"}, "saddle": {"its_unstable_mode_moves_most": "H", "hydrogen": [{"nearest_O_Å": 2.328, "its_metals": "Zn at 1.53 Å (3 O), Zn at 1.80 Å (3 O)", "other_H_Å": 2.042, "Bader_charge_e": -0.41}, {"nearest_O_Å": 2.555, "its_metals": "Ga at 1.58 Å (3 O), Zn at 1.93 Å (3 O)", "other_H_Å": 2.042, "Bader_charge_e": -0.42}], "atoms_within_3.5_Å_of_the_moving_H_xyz": "H 0.00 0.00 0.00; Zn 0.30 1.00 1.12; Zn -0.27 -1.63 -0.73; H -0.06 -0.22 -2.03; O -0.43 -1.97 1.16; Ga -1.19 0.88 -2.03; O 1.95 1.75 0.13; O -1.92 1.93 -0.71; Ga -1.11 -0.96 2.52; O 0.25 0.26 3.00; Zn 1.23 2.41 -1.66; O -2.59 0.04 1.92; In 3.26 0.14 -0.17; O -0.26 2.70 1.88; O 0.99 -2.88 -1.60", "imaginary_wavenumber_cm⁻¹": 287}, "end": {"hydrogen_is": "two H on metals", "hydrogen": [{"nearest_O_Å": 2.35, "its_metals": "Zn at 1.60 Å (3 O), Ga at 1.79 Å (3 O)", "other_H_Å": 2.314, "Bader_charge_e": -0.43}, {"nearest_O_Å": 2.585, "its_metals": "Zn at 1.70 Å (3 O), Ga at 1.71 Å (3 O)", "other_H_Å": 2.314, "Bader_charge_e": -0.44}]}, "end_over_the_start_eV": {"r²SCAN": 0.43, "HSE06": 0.46, "DD-PBE0": 0.47, "HISS": 0.5, "HSE06, relaxed": 0.46}, "barrier_eV": {"r²SCAN": 0.66, "HSE06": 0.69, "DD-PBE0": 0.71, "HISS": 0.71, "HSE06, relaxed": 0.69}, "barrier's_range_across_methods": {"eV": 0.06, "percent_of_their_mean": 8}, "zero-point_change_eV": 0.0, "rates": {"100 °C": {"prefactor_THz": 4.3, "log10_of_the_rate_per_second": {"r²SCAN": 3.8, "HSE06": 3.3, "DD-PBE0": 3.1, "HISS": 3.0, "HSE06, relaxed": 3.3}, "range_in_decades": 0.8, "H's_rate_over_D's": 1.1}, "250 °C": {"prefactor_THz": 5.0, "log10_of_the_rate_per_second": {"r²SCAN": 6.4, "HSE06": 6.0, "DD-PBE0": 5.9, "HISS": 5.8, "HSE06, relaxed": 6.0}, "range_in_decades": 0.6, "H's_rate_over_D's": 1.2}, "400 °C": {"prefactor_THz": 5.5, "log10_of_the_rate_per_second": {"r²SCAN": 7.8, "HSE06": 7.5, "DD-PBE0": 7.4, "HISS": 7.4, "HSE06, relaxed": 7.5}, "range_in_decades": 0.4, "H's_rate_over_D's": 1.2}}}, {"hop": "from two H on metals to H₂", "saddles_on_the_way": 1, "H_moves_Å": [0.86, 2.98], "film's_change": {"furthest_move": "Zn by 0.61 Å", "move_over_0.5_Å": "1 Zn"}, "saddle": {"its_unstable_mode_moves_most": "H", "hydrogen": [{"nearest_O_Å": 2.384, "its_metals": "In at 2.01 Å (5 O), Zn at 2.06 Å (3 O)", "other_H_Å": 0.987, "Bader_charge_e": -0.3}, {"nearest_O_Å": 2.553, "its_metals": "Zn at 1.84 Å (3 O), Ga at 2.16 Å (3 O), Zn at 2.21 Å (3 O)", "other_H_Å": 0.987, "Bader_charge_e": -0.07}], "atoms_within_3.5_Å_of_the_moving_H_xyz": "H 0.00 0.00 0.00; H 0.73 -0.30 0.59; Zn -1.02 -1.52 -0.18; Ga -1.67 0.88 -1.05; Zn 0.02 1.12 1.91; O 1.39 1.98 0.82; O -0.96 -1.60 1.76; In 2.66 0.25 0.49; O 2.27 -0.24 -1.55; Zn 0.63 2.58 -0.98; O 0.38 -2.68 -1.03; O -0.81 2.15 -2.28; Ga 1.83 -1.99 -1.89; O -2.54 2.13 0.04", "imaginary_wavenumber_cm⁻¹": 686}, "end": {"hydrogen_is": "H₂", "hydrogen": [{"nearest_O_Å": 2.066, "its_metals": "In at 2.40 Å (5 O)", "other_H_Å": 0.753, "Bader_charge_e": 0.03}, {"nearest_O_Å": 2.289, "its_metals": "In at 2.25 Å (5 O)", "other_H_Å": 0.753, "Bader_charge_e": -0.05}], "trapped_electrons": {"of_the_highest_filled_level": "Ga with 3 O has 17% (and gains 0.74 e), Zn with 3 O has 14% (and gains 0.37 e), Zn with 3 O has 5% (and gains 0.12 e)", "closest_of_those_metals": "Ga–Zn at 2.48 Å, against 3.18 in the perfect film"}}, "end_over_the_start_eV": {"r²SCAN": 0.26, "HSE06": 0.31, "DD-PBE0": 0.35, "HISS": 0.47, "HSE06, relaxed": 0.3}, "barrier_eV": {"r²SCAN": 1.33, "HSE06": 1.44, "DD-PBE0": 1.51, "HISS": 1.67, "HSE06, relaxed": 1.44}, "barrier's_range_across_methods": {"eV": 0.33, "percent_of_their_mean": 22}, "zero-point_change_eV": -0.09, "rates": {"100 °C": {"prefactor_THz": 180.0, "log10_of_the_rate_per_second": {"r²SCAN": -3.8, "HSE06": -5.3, "DD-PBE0": -6.2, "HISS": -8.3, "HSE06, relaxed": -5.2}, "range_in_decades": 4.5, "H's_rate_over_D's": 2.2}, "250 °C": {"prefactor_THz": 95.0, "log10_of_the_rate_per_second": {"r²SCAN": 1.1, "HSE06": 0.1, "DD-PBE0": -0.6, "HISS": -2.1, "HSE06, relaxed": 0.1}, "range_in_decades": 3.2, "H's_rate_over_D's": 1.8}, "400 °C": {"prefactor_THz": 71.0, "log10_of_the_rate_per_second": {"r²SCAN": 3.9, "HSE06": 3.0, "DD-PBE0": 2.5, "HISS": 1.4, "HSE06, relaxed": 3.1}, "range_in_decades": 2.5, "H's_rate_over_D's": 1.6}}}, {"hop": "from two H on metals to one H on metal and a hydroxyl", "saddles_on_the_way": 1, "H_moves_Å": [0.19, 2.34], "film's_change": {"furthest_move": "Zn by 0.37 Å"}, "saddle": {"its_unstable_mode_moves_most": "H", "hydrogen": [{"nearest_O_Å": 2.373, "its_metals": "Zn at 1.74 Å (3 O), In at 1.90 Å (5 O)", "other_H_Å": 2.547, "Bader_charge_e": -0.45}, {"nearest_O_Å": 1.47, "its_metals": "Zn at 1.98 Å (3 O), Ga at 2.11 Å (3 O)", "other_H_Å": 2.547, "Bader_charge_e": 0.06}], "atoms_within_3.5_Å_of_the_moving_H_xyz": "H 0.00 0.00 0.00; O 1.42 -0.21 -0.30; Zn -1.08 -1.31 1.01; Ga -1.89 0.94 -0.01; H 0.61 -0.38 2.44; Ga 1.46 -2.05 -0.69; Zn 0.35 2.66 0.19; O -1.08 2.24 -1.16; O 0.07 -2.76 0.24; In 2.27 0.24 1.75; O -0.87 -0.53 -2.76; O 1.11 2.05 1.94; Zn 2.36 0.11 -2.14; Zn -0.26 1.02 3.01; O -2.38 -2.13 -0.40; O 1.20 1.45 -2.86; O -3.35 0.16 -0.86; Zn -0.96 1.40 -3.02; Ga -1.97 -1.85 -2.22", "imaginary_wavenumber_cm⁻¹": 1352}, "end": {"hydrogen_is": "one H on metal and a hydroxyl", "hydrogen": [{"nearest_O_Å": 2.446, "its_metals": "In at 1.82 Å (5 O), Zn at 1.98 Å (3 O), Zn at 2.23 Å (3 O)", "other_H_Å": 2.982, "Bader_charge_e": -0.45}, {"nearest_O_Å": 0.974, "next_O_Å": 2.52, "between_those_O_Å": 2.92, "nearest_O's_metals": "Ga at 1.93 Å (4 O), Zn at 2.08 Å (4 O), In at 2.42 Å (5 O)", "other_H_Å": 2.982, "Bader_charge_e": 0.58}], "trapped_electrons": {"of_the_highest_filled_level": "Ga with 3 O has 18% (and gains 0.78 e), Zn with 3 O has 13% (and gains 0.36 e)", "closest_of_those_metals": "Ga–Zn at 2.50 Å, against 3.18 in the perfect film"}}, "end_over_the_start_eV": {"r²SCAN": 0.19, "HSE06": 0.13, "DD-PBE0": 0.17, "HISS": 0.3, "HSE06, relaxed": 0.12}, "barrier_eV": {"r²SCAN": 1.36, "HSE06": 1.44, "DD-PBE0": 1.51, "HISS": 1.71, "HSE06, relaxed": 1.44}, "barrier's_range_across_methods": {"eV": 0.35, "percent_of_their_mean": 24}, "zero-point_change_eV": -0.1, "rates": {"100 °C": {"prefactor_THz": 770.0, "log10_of_the_rate_per_second": {"r²SCAN": -3.5, "HSE06": -4.6, "DD-PBE0": -5.5, "HISS": -8.3, "HSE06, relaxed": -4.5}, "range_in_decades": 4.8, "H's_rate_over_D's": 5.4}, "250 °C": {"prefactor_THz": 170.0, "log10_of_the_rate_per_second": {"r²SCAN": 1.1, "HSE06": 0.3, "DD-PBE0": -0.3, "HISS": -2.3, "HSE06, relaxed": 0.4}, "range_in_decades": 3.4, "H's_rate_over_D's": 2.5}, "400 °C": {"prefactor_THz": 95.0, "log10_of_the_rate_per_second": {"r²SCAN": 3.8, "HSE06": 3.2, "DD-PBE0": 2.7, "HISS": 1.2, "HSE06, relaxed": 3.2}, "range_in_decades": 2.6, "H's_rate_over_D's": 2.0}}}]}], "note_on_the_runs": "A run of rough relaxations has up to four, with the time of all and the steps of the longest.", "run_times": ["rough r²SCAN relaxations of a search, in our DFT code, 8 runs (155 atoms): 357 to 647 s each on 8 vCPUs (AMD EPYC).", "rough r²SCAN bands, with their saddles and descents, in our DFT code, 21 runs (155 atoms): 154 to 2,601 s each on 8 vCPUs (AMD EPYC).", "r²SCAN saddle search and single point, in our DFT code, 4 runs (155 atoms): 202 to 268 s each on 8 vCPUs (AMD EPYC).", "single points in HSE06, DD-PBE0, HISS, with the search for lower states, in our DFT code, 6 runs (155 atoms): 34 to 45 s each on one H200.", "HSE06 saddle search and single point, in our DFT code, 3 runs (155 atoms): 22 to 24 s each on one H200.", "r²SCAN relaxation and single point, in our DFT code, 3 runs (155 atoms): 144 to 264 s each on 8 vCPUs (AMD EPYC).", "HSE06 relaxation and single point, in our DFT code, 3 runs (155 atoms): 20 to 34 s each on one H200.", "the whole cell's rough r²SCAN force constants, by finite differences, in our DFT code, 4 runs (155 atoms): 131 to 145 s each on one H200."]}